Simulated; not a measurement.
{"formula": "Hf2TaRh5", "space_group": "Pbam", "property": "orbital make-up of the electronic states", "method": {"name": "r²SCAN, with Löwdin's projections of the states", "program": "our DFT code", "known_error": "In our tests on 61 crystals, our DFT code and VASP agreed within 0.05 eV on a centre and 1 point on a share nine times in ten, but another choice of orbitals often changes a share by 10 to 60% of itself, and typically moves a centre by 0.1 eV, or by 0.3 for an early metal's d and 0.7 for a metal's p."}, "notes": ["Our DFT code projects the states on free atoms' orbitals, made orthogonal by Löwdin's method, and our own script averages over energy, so counts and shares are approximate.", "A shell's centre is the mean energy of the middle 80% of its filled states, over all its element's atoms, and its marks are the means around their 10% and 90% points. Its count includes its share of the bonds, so a formally empty shell has one too.", "Energies are from the Fermi level, and states are counted down to −12 eV, or −17 for Hf 5d and Ta 5d. A shell may have gaps between its marks, so its centre is a mean and needn't be a level. Weight in a distant band can pull a mark far out, and the centre too.", "Densities of states are of both spins, and are converged to about 5%, except beside narrow peaks and in dips. Those at the Fermi level are averaged over about 0.1 eV, so beside a steep edge they take in its tail.", "The rest of the states lies in shells that aren't named, such as most elements' outer s, or in no orbital, as between the atoms. Most metals' empty p shells aren't projected on, so their neighbours' counts and shares take in part of that weight.", "These states are calculated without spin–orbit coupling, which would split Hf 5d and Ta 5d."], "structure": {"cell": {"a": 5.542, "b": 10.814, "c": 4.236}, "sites": [["Hf", "4g", 0.1616, 0.3544, 0], ["Ta", "2b", 0, 0, 0.5], ["Rh", "2d", 0, 0.5, 0.5], ["Rh", "4g", 0.1815, 0.1036, 0], ["Rh", "4h", 0.093, 0.7619, 0.5]], "relaxed_in": "r²SCAN", "starting_structure": "a guess, made by putting other elements into another crystal's structure, and relaxing or resizing it with learned potentials"}, "values": {"filled_shells": {"Hf 5d": {"electrons_per_atom": 2.8, "centre_eV": -3.34, "lower_mark_eV": -5.3, "upper_mark_eV": -1.0}, "Ta 5d": {"electrons_per_atom": 3.6, "centre_eV": -3.66, "lower_mark_eV": -5.3, "upper_mark_eV": -1.2}, "Rh 4d": {"electrons_per_atom": 8.3, "centre_eV": -3.13, "lower_mark_eV": -5.0, "upper_mark_eV": -1.3}}, "states_at_the_fermi_level_per_eV_per_atom": 0.32, "mean_states_per_eV_per_atom_in_ranges_from_the_fermi_level": {"−1.5 to 0 eV": 0.62, "−0.3 to 0 eV": 0.31, "0 to 0.3 eV": 0.5, "0 to 1.5 eV": 0.67}, "shares_at_the_fermi_level_percent": {"Rh 4d": 47, "Ta 5d": 18, "Hf 5d": 15, "the rest": 20}, "states_at_the_fermi_level_per_eV_per_atom_of_its_element": {"Hf 5d": 0.19, "Ta 5d": 0.46, "Rh 4d": 0.25}}, "ground_state": {"method": "r²SCAN", "program": "our DFT code", "energy_above_hull_meV_per_atom": 0, "magnetic_order": "none"}, "notes_on_the_results": {"notes": ["Within 1.5 eV of the Fermi level the density of states, per eV and atom and averaged over about 0.1 eV, is highest (1.07) at the lower end of that range. Within 1.5 eV of the Fermi level it is lowest (0.28) at −0.10 eV."]}, "run_times": {"this_property": ["Our DFT code, r²SCAN single point with density of states (16 atoms, 252 k-points, 1,152-point k-mesh for the density of states): 2.6 min on 16 vCPUs (Intel Xeon)."]}}